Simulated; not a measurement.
{"material": "P6₃/mmc Nb₂GaC(10-10) on R-3m BaGeF₆(11-20)", "family": "metals on semiconductors and insulators", "design": {"substrate": "BaGeF6", "film": "Nb2GaC", "fit": 1}, "method": "One abrupt interface between two stoichiometric slabs in vacuum, at 0 K, with the film strained to the substrate. Indices are on the axes of each space group's standard setting. Each crystal was relaxed beforehand in r²SCAN+rVV10 in VASP. The learned potential PET-MAD ranked its faces and endings, and with D3 chose the arrangement, and but for magnetic metals and some other magnets set the film's thinning and inner displacements and each slab's far face, which DFT holds as they are. r²SCAN+rVV10 in our DFT code (PAW, 480 eV, dipole correction) relaxed up to 6 Å on each side of the interface, and the same atoms of each slab alone, for up to three pairs of endings. The values are those of the pair with the highest work of separation less the cost of its two cuts, which is the potential's less what the bare slabs gain in DFT. Band edges are those of the unstrained bulk crystals in HSE06, plus any spin–orbit shift from r²SCAN in VASP, lined up by the atoms' potentials in each slab's middle, and followed to the interface along any field there.", "check_against_measurements": {"summary": "The barriers were compared with published measurements on 249 pairs, whatever face was measured and with a pair's two barriers related by its measured gap, and were 0.45 eV off for electrons and 0.53 for holes (root mean square), with the largest misses on wide gaps. Their differences between two substrates under one metal beat predicting none, though for electrons only narrowly without the gaps of over 5 eV, but those between two metals on one substrate didn't: they were 0.44 eV off against 0.38, though 70% of those measured at 0.2 eV or more had the right sign. The works were compared with those of 62 pairs, mostly from liquid drops on ceramics or glass and then raised by 28% (the median by which the solid metals' calculated surface energies exceed their liquids' measured surface tensions), and were 0.76 J/m² too high on average, most of all on nitrides, SiC and diamond, and their differences were worse than predicting none (1.04 against 0.54 J/m²). The dipole is unchecked. Where two metals' barriers were calculated to differ by 0.65 eV or more, the measured difference was typically a third of that, so a ranking of metals is the calculation's, and may not hold in real contacts. The 25 electron barriers that were calculated at 0.6 eV or less, with 1.5 eV or more for holes, were 0.5 eV too low on average. About a fifth of the library was added after this comparison: most of its magnets, ordered alloys and semimetals, every crystal of over 24 atoms, and those with Pr, Nd or a noble gas. Eleven electron barriers with those metals, seven of them Cr's, were then 0.77 eV off, or 0.43 without Cr on BN, which was 2.2 eV too low. Three more were stopped unfinished.", "properties": {"electron barrier": {"bar": "missed, with an error in a change of substrate of 0.63 eV, against a bar of 0.40 and 1.31 for predicting no change", "least_change_taken_as_resolved": "0.65 eV"}, "hole barrier": {"bar": "missed, with an error in a change of substrate of 0.80 eV, against a bar of 0.40 and 1.71 for predicting no change", "least_change_taken_as_resolved": "0.8 eV"}}, "failed": {"a barrier's change between two metals on one substrate": "an error of 0.44 eV, against a bar of 0.40 and 0.38 for predicting no change", "work of separation": "an error in a change of 1.04 J/m², against a bar of 0.45 and 0.54 for predicting no change"}}, "known_limit": "Against measurements of liquid metals on crystals with a gap, this method's works of separation did worse than predicting no change. They are those of ideal, clean faces, and can be many times the measured ones, above all on diamond, SiC and nitrides.", "warnings": ["Nothing tests how far the two crystals would react in time, or whether this interface could be grown. Other faces, endings or oxygen contents can give very different values."], "substrate": {"formula": "BaGeF6", "space_group": "R-3m", "lattice_lengths_A": [7.271, 7.271, 7.058], "face": "(11-20)", "cells_in_the_ending": 1, "outer_planes_before_relaxing": "F₂, BaGeF₂ at 1.3 Å, F₂ at 2.5 Å", "on_the_relaxed_bare_face": "each element's outermost atom lies at a depth of 0.0 Å for F, 1.2 Å for Ge and 1.4 Å for Ba", "hse06_gap_eV": 8.56, "r2scan_rvv10_gap_without_spin_orbit_coupling_eV": 7.0, "spin_orbit_coupling_included": true, "bare_ionisation_energy_eV": 10.7, "bare_electron_affinity_eV": 2.14}, "film": {"formula": "Nb2GaC", "space_group": "P6_3/mmc", "lattice_lengths_A": [3.126, 3.126, 13.54], "face": "(10-10)", "cells_in_the_ending": 1, "outer_planes_before_relaxing": "Ga, Nb₂ at 0.9 Å, C₂ at 1.8 Å, Nb₂Ga at 2.7 Å", "on_the_relaxed_bare_face": "each element's outermost atom lies at a depth of 0.0 Å for Ga, 0.9 Å for Nb and 1.4 Å for C", "note": "The lattice lengths are the unstrained crystal's, and the bare levels the strained film's.", "bare_work_function_eV": 4.06}, "fit": "2 cells of Nb₂GaC(10-10) on 3 of BaGeF₆(11-20), with [1-210] along [1-102], in 88.9 Å² and 200 atoms; the film is strained by +4.1% and +0.9% in the plane and −1.7% along its normal", "values": {"electron_barrier_eV": 1.33, "hole_barrier_eV": 7.22, "work_of_separation_J_per_m2": 0.31, "shortest_distance_across_A": 2.28, "interface_dipole_eV": 0.59}, "standard_errors": {}, "definitions": {"electron_barrier_eV": "The substrate's conduction edge less the Fermi level.", "hole_barrier_eV": "The Fermi level less the substrate's valence edge.", "work_of_separation_J_per_m2": "The energy to part the interface into two relaxed slabs, with the film still strained.", "shortest_distance_across_A": "The shortest distance between an atom of the substrate and one of the film.", "interface_dipole_eV": "How far joining raises the film's levels against the substrate's, from where a common vacuum level puts them."}, "search": ["the learned potential PET-MAD, with D3's dispersion, relaxed 32 placings, and has a work of separation of 0.63 J/m² for this one", "BaGeF₆ ends, before relaxing and in one cell of its face, in F₂, BaGeF₂ at 1.3 Å, F₂ at 2.5 Å", "Nb₂GaC ends, before relaxing and in one cell of its face, in Ga, Nb₂ at 0.9 Å, C₂ at 1.8 Å, Nb₂Ga at 2.7 Å"], "other_endings": [], "bonding": "shortest distance across 2.28 Å (Nb–F, the film's atom first); contacts within 1.17 times their covalent radii and 0.7 Å of both atoms' shortest: Nb–F 2.3 per nm² at 2.28–2.46 Å, Ga–Ba 1.1 per nm² at 3.55 Å, Nb–Ba 1.1 per nm² at 4.18 Å", "structure": {"cell_A": [[-1.361, 6.157, 0.0], [-14.436, 0.0, 0.0], [0.0, 0.0, 46.08]], "symbols": "F F Ba Ge F F F F F F Ba Ge F F F F F F Ba Ge F F F F F F Ba Ge F F F F F F Ba Ge F F F F F F Ba Ge F F F F F F Ba Ge F F F F F F Ba Ge F F F F F F Ba Ge F F F F F F Ba Ge F F F F F F Ba Ge F F F F F F Ba Ge F F F F F F Ba Ge F F F F F F Ba Ge F F F F F F Ba Ge F F F F Ga Nb Nb C C Nb Nb Ga Nb Nb Ga C C Nb Nb Ga Nb Nb Ga C C Nb Nb Ga Nb Nb Ga C C Nb Nb Ga Nb Nb Ga C C Nb Nb Ga Ga Nb Nb C C Nb Nb Ga Nb Nb Ga C C Nb Nb Ga Nb Nb Ga C C Nb Nb Ga Nb Nb Ga C C Nb Nb Ga Nb Nb Ga C C Nb Nb Ga", "substrate_atoms": 120, "positions_from_the_learned_potential_A": [[-6.78, 3.78, 6.82], [-9.02, 2.37, 6.83], [-6.17, 6.15, 8.18], [-7.9, 3.07, 8.01], [-7.07, 1.45, 8.04], [-8.72, 4.7, 8.04], [-9.01, 2.46, 9.32], [-6.79, 3.69, 9.32], [-6.07, 0.59, 10.53], [-9.73, 5.57, 10.53], [-5.49, 3.08, 11.72], [-8.58, 6.16, 11.79], [-7.85, 4.51, 11.77], [-7.95, 1.64, 11.77], [-9.74, 5.57, 13.03], [-6.06, 0.59, 13.03], [-6.74, 3.67, 14.16], [-9.06, 2.49, 14.16], [-4.81, 0.0, 15.41], [-7.9, 3.08, 15.41], [-7.16, 1.43, 15.41], [-8.63, 4.73, 15.41], [-9.06, 2.49, 16.66], [-6.74, 3.67, 16.66], [-6.06, 0.59, 17.79], [-9.74, 5.57, 17.79], [-5.5, 3.11, 18.94], [-7.24, 0.04, 19.02], [-7.83, 4.57, 19.16], [-7.97, 1.68, 19.01], [-9.74, 5.62, 20.31], [-6.12, 0.71, 20.3], [-6.67, 3.61, 21.8], [-8.98, 2.49, 21.44], [-11.07, 6.14, 22.58], [-8.01, 3.0, 22.85], [-7.21, 1.36, 22.91], [-8.66, 4.69, 22.9], [-9.24, 2.35, 23.95], [-6.99, 3.49, 24.32], [-1.97, 3.78, 6.82], [-4.21, 2.37, 6.83], [-15.8, 6.15, 8.18], [-3.09, 3.07, 8.01], [-2.26, 1.45, 8.04], [-3.91, 4.7, 8.04], [-4.19, 2.46, 9.32], [-1.97, 3.69, 9.32], [-1.26, 0.59, 10.53], [-4.92, 5.57, 10.53], [-0.68, 3.08, 11.72], [-3.77, 6.16, 11.79], [-3.04, 4.51, 11.77], [-3.13, 1.64, 11.77], [-4.93, 5.57, 13.03], [-1.25, 0.59, 13.03], [-1.93, 3.67, 14.16], [-4.25, 2.49, 14.16], [-0.0, 0.0, 15.41], [-3.09, 3.08, 15.41], [-2.35, 1.43, 15.41], [-3.82, 4.73, 15.41], [-4.25, 2.49, 16.66], [-1.93, 3.67, 16.66], [-1.25, 0.59, 17.79], [-4.93, 5.57, 17.79], [-15.11, 3.1, 18.96], [-2.43, 0.04, 19.02], [-3.03, 4.57, 19.16], [-3.16, 1.67, 18.98], [-4.99, 5.62, 20.26], [-1.35, 0.69, 20.34], [-1.74, 3.72, 21.74], [-3.98, 2.5, 21.35], [-4.85, 0.07, 22.47], [-3.1, 3.19, 22.76], [-2.32, 1.6, 23.12], [-3.83, 4.84, 22.6], [-4.49, 2.65, 23.74], [-2.22, 3.98, 24.25], [-11.59, 3.78, 6.82], [-13.83, 2.37, 6.83], [-10.98, 6.15, 8.18], [-12.71, 3.07, 8.01], [-11.88, 1.45, 8.04], [-13.53, 4.7, 8.04], [-13.82, 2.46, 9.32], [-11.6, 3.69, 9.32], [-10.88, 0.59, 10.53], [-14.54, 5.57, 10.53], [-10.31, 3.08, 11.72], [-13.39, 6.16, 11.79], [-12.66, 4.51, 11.77], [-12.76, 1.64, 11.77], [-14.55, 5.57, 13.03], [-10.87, 0.59, 13.03], [-11.55, 3.67, 14.16], [-13.87, 2.49, 14.16], [-9.62, 0.0, 15.41], [-12.71, 3.08, 15.41], [-11.98, 1.43, 15.41], [-13.45, 4.73, 15.41], [-13.87, 2.49, 16.66], [-11.55, 3.67, 16.66], [-10.87, 0.59, 17.79], [-14.55, 5.57, 17.79], [-10.33, 3.1, 18.97], [-12.04, 0.03, 19.02], [-12.66, 4.55, 19.12], [-12.78, 1.67, 19.03], [-14.59, 5.61, 20.28], [-10.94, 0.65, 20.32], [-11.53, 3.68, 21.65], [-13.75, 2.51, 21.51], [-14.39, 0.14, 22.53], [-12.74, 3.13, 22.89], [-11.94, 1.49, 22.97], [-13.55, 4.77, 22.77], [-13.97, 2.48, 24.0], [-11.72, 3.86, 24.15], [-11.93, 3.8, 39.26], [-14.39, 4.86, 38.4], [-10.15, 5.81, 38.39], [-7.78, 1.49, 37.9], [-0.96, 3.03, 37.9], [-2.38, 4.33, 36.92], [-7.04, 3.27, 36.92], [-12.27, 5.33, 36.72], [-13.44, 0.23, 35.96], [-9.05, 1.2, 35.96], [-5.05, 5.34, 36.12], [-8.1, 3.03, 35.11], [-1.31, 4.56, 35.11], [-2.17, 2.76, 34.25], [-6.56, 1.76, 34.25], [-11.93, 3.8, 34.21], [-14.48, 4.86, 33.36], [-10.05, 5.81, 33.36], [-4.71, 3.8, 33.38], [-7.81, 1.49, 32.48], [-0.93, 3.03, 32.48], [-2.49, 4.27, 31.6], [-6.92, 3.32, 31.6], [-12.27, 5.34, 31.59], [-13.44, 0.22, 30.72], [-9.05, 1.22, 30.72], [-5.04, 5.33, 30.79], [-8.2, 3.02, 29.85], [-1.22, 4.57, 29.85], [-2.18, 2.75, 29.0], [-6.56, 1.77, 29.01], [-11.93, 3.79, 28.84], [-14.57, 4.8, 28.04], [-9.98, 5.86, 28.07], [-4.72, 3.81, 28.27], [-8.56, 4.56, 27.08], [-1.53, 6.1, 27.05], [-2.49, 4.26, 26.45], [-6.93, 3.32, 26.46], [-5.03, 5.36, 26.08], [-11.25, 0.72, 39.26], [-13.71, 1.79, 38.4], [-9.47, 2.73, 38.39], [-8.46, 4.57, 37.9], [-1.64, 6.11, 37.9], [-1.7, 1.25, 36.92], [-6.36, 0.19, 36.92], [-11.59, 2.25, 36.72], [-14.12, 3.31, 35.96], [-9.73, 4.28, 35.96], [-4.37, 2.26, 36.12], [-8.79, 6.11, 35.11], [-0.63, 1.48, 35.11], [-2.85, 5.83, 34.25], [-7.24, 4.84, 34.25], [-11.25, 0.72, 34.21], [-13.8, 1.78, 33.36], [-9.37, 2.73, 33.36], [-4.03, 0.72, 33.38], [-8.49, 4.57, 32.48], [-1.61, 6.11, 32.48], [-1.81, 1.19, 31.6], [-6.24, 0.25, 31.6], [-11.58, 2.26, 31.59], [-14.12, 3.3, 30.72], [-9.73, 4.3, 30.72], [-4.37, 2.27, 30.8], [-8.87, 6.1, 29.86], [-0.55, 1.49, 29.85], [-2.85, 5.82, 28.99], [-7.24, 4.85, 29.0], [-11.25, 0.74, 28.86], [-13.88, 1.73, 28.06], [-9.28, 2.79, 28.05], [-4.02, 0.71, 28.4], [-7.88, 1.49, 27.09], [-0.86, 3.03, 27.08], [-1.87, 1.2, 26.63], [-6.18, 0.25, 26.67], [-4.38, 2.23, 26.09]], "relaxed_positions_A": [[-6.78, 3.78, 6.82], [-9.02, 2.37, 6.83], [-6.17, 6.15, 8.18], [-7.9, 3.07, 8.01], [-7.07, 1.45, 8.04], [-8.72, 4.7, 8.04], [-9.01, 2.46, 9.32], [-6.79, 3.69, 9.32], [-6.07, 0.59, 10.53], [-9.73, 5.57, 10.53], [-5.49, 3.08, 11.72], [-8.58, 6.16, 11.79], [-7.85, 4.51, 11.77], [-7.95, 1.64, 11.77], [-9.74, 5.57, 13.03], [-6.06, 0.59, 13.03], [-6.74, 3.67, 14.16], [-9.06, 2.49, 14.16], [-4.81, 0.0, 15.41], [-7.9, 3.08, 15.41], [-7.16, 1.43, 15.41], [-8.63, 4.73, 15.41], [-9.06, 2.49, 16.66], [-6.74, 3.67, 16.66], [-6.06, 0.59, 17.79], [-9.74, 5.57, 17.79], [-5.51, 3.11, 19.06], [-7.23, 0.03, 19.04], [-7.85, 4.55, 19.11], [-7.97, 1.67, 18.99], [-9.76, 5.62, 20.29], [-6.12, 0.66, 20.31], [-6.71, 3.63, 21.67], [-9.0, 2.49, 21.36], [-11.05, 6.13, 22.65], [-8.01, 3.01, 22.77], [-7.23, 1.36, 22.77], [-8.71, 4.68, 22.77], [-9.26, 2.35, 23.84], [-7.02, 3.51, 24.18], [-1.97, 3.78, 6.82], [-4.21, 2.37, 6.83], [-15.8, 6.15, 8.18], [-3.09, 3.07, 8.01], [-2.26, 1.45, 8.04], [-3.91, 4.7, 8.04], [-4.19, 2.46, 9.32], [-1.97, 3.69, 9.32], [-1.26, 0.59, 10.53], [-4.92, 5.57, 10.53], [-0.68, 3.08, 11.72], [-3.77, 6.16, 11.79], [-3.04, 4.51, 11.77], [-3.13, 1.64, 11.77], [-4.93, 5.57, 13.03], [-1.25, 0.59, 13.03], [-1.93, 3.67, 14.16], [-4.25, 2.49, 14.16], [0.0, 0.0, 15.41], [-3.09, 3.08, 15.41], [-2.35, 1.43, 15.41], [-3.82, 4.73, 15.41], [-4.25, 2.49, 16.66], [-1.93, 3.67, 16.66], [-1.25, 0.59, 17.79], [-4.93, 5.57, 17.79], [-15.12, 3.11, 19.08], [-2.43, 0.05, 19.03], [-3.05, 4.57, 19.12], [-3.14, 1.69, 18.93], [-5.01, 5.66, 20.25], [-1.33, 0.68, 20.32], [-1.75, 3.76, 21.56], [-3.98, 2.55, 21.2], [-4.83, 0.05, 22.66], [-3.09, 3.21, 22.63], [-2.32, 1.6, 22.87], [-3.82, 4.86, 22.46], [-4.5, 2.65, 23.55], [-2.15, 3.94, 24.04], [-11.59, 3.78, 6.82], [-13.83, 2.37, 6.83], [-10.98, 6.15, 8.18], [-12.71, 3.07, 8.01], [-11.88, 1.45, 8.04], [-13.53, 4.7, 8.04], [-13.82, 2.46, 9.32], [-11.6, 3.69, 9.32], [-10.88, 0.59, 10.53], [-14.54, 5.57, 10.53], [-10.31, 3.08, 11.72], [-13.39, 6.16, 11.79], [-12.66, 4.51, 11.77], [-12.76, 1.64, 11.77], [-14.55, 5.57, 13.03], [-10.87, 0.59, 13.03], [-11.55, 3.67, 14.16], [-13.87, 2.49, 14.16], [-9.62, 0.0, 15.41], [-12.71, 3.08, 15.41], [-11.98, 1.43, 15.41], [-13.45, 4.73, 15.41], [-13.87, 2.49, 16.66], [-11.55, 3.67, 16.66], [-10.87, 0.59, 17.79], [-14.55, 5.57, 17.79], [-10.33, 3.11, 19.07], [-12.05, 0.03, 19.03], [-12.67, 4.55, 19.1], [-12.77, 1.68, 18.99], [-14.59, 5.65, 20.28], [-10.92, 0.64, 20.3], [-11.56, 3.67, 21.54], [-13.78, 2.47, 21.45], [-14.46, 0.11, 22.68], [-12.75, 3.11, 22.81], [-11.95, 1.47, 22.88], [-13.55, 4.75, 22.7], [-13.96, 2.48, 23.95], [-11.68, 3.84, 24.03], [-11.89, 3.78, 39.27], [-14.35, 4.85, 38.41], [-10.11, 5.8, 38.41], [-7.74, 1.48, 37.91], [-0.92, 3.02, 37.92], [-2.34, 4.31, 36.94], [-7.0, 3.26, 36.94], [-12.23, 5.32, 36.73], [-13.41, 0.22, 35.98], [-9.01, 1.19, 35.98], [-5.02, 5.33, 36.13], [-8.07, 3.02, 35.13], [-1.27, 4.55, 35.12], [-2.14, 2.75, 34.27], [-6.52, 1.75, 34.26], [-11.89, 3.79, 34.23], [-14.44, 4.85, 33.38], [-10.01, 5.8, 33.38], [-4.67, 3.79, 33.4], [-7.77, 1.48, 32.5], [-0.89, 3.02, 32.5], [-2.45, 4.26, 31.62], [-6.88, 3.31, 31.62], [-12.23, 5.33, 31.6], [-13.4, 0.21, 30.74], [-9.02, 1.21, 30.74], [-5.0, 5.32, 30.77], [-8.17, 3.01, 29.86], [-1.17, 4.56, 29.85], [-2.11, 2.75, 29.02], [-6.55, 1.75, 29.02], [-11.89, 3.79, 28.79], [-14.51, 4.8, 28.03], [-9.96, 5.85, 28.06], [-4.68, 3.81, 28.26], [-8.51, 4.55, 27.09], [-1.49, 6.09, 27.05], [-2.5, 4.24, 26.46], [-6.85, 3.32, 26.45], [-5.01, 5.4, 25.91], [-11.21, 0.71, 39.27], [-13.67, 1.77, 38.41], [-9.43, 2.72, 38.41], [-8.42, 4.56, 37.91], [-1.6, 6.09, 37.92], [-1.66, 1.24, 36.94], [-6.32, 0.18, 36.94], [-11.55, 2.24, 36.73], [-14.09, 3.3, 35.98], [-9.69, 4.27, 35.98], [-4.34, 2.25, 36.13], [-8.75, 6.1, 35.13], [-0.59, 1.47, 35.12], [-2.82, 5.82, 34.27], [-7.2, 4.83, 34.26], [-11.21, 0.71, 34.23], [-13.76, 1.77, 33.38], [-9.33, 2.72, 33.38], [-3.99, 0.71, 33.4], [-8.45, 4.56, 32.5], [-1.57, 6.1, 32.5], [-1.77, 1.18, 31.62], [-6.2, 0.23, 31.62], [-11.55, 2.25, 31.6], [-14.08, 3.29, 30.74], [-9.7, 4.28, 30.75], [-4.33, 2.26, 30.78], [-8.84, 6.09, 29.86], [-0.5, 1.48, 29.86], [-2.77, 5.82, 29.01], [-7.24, 4.83, 29.02], [-11.21, 0.71, 28.79], [-13.82, 1.73, 28.05], [-9.27, 2.77, 28.03], [-3.98, 0.69, 28.35], [-7.83, 1.49, 27.08], [-0.84, 3.02, 27.1], [-1.84, 1.18, 26.6], [-6.12, 0.25, 26.63], [-4.33, 2.18, 25.95]], "largest_force_eV_per_A": 0.045}, "run_times": ["structure search with the learned potential PET-MAD and D3 (200 atoms): 677 s on 16 vCPUs (Intel Xeon).", "r²SCAN+rVV10 potentials and edges of a bulk crystal in our DFT code (8 atoms): 5 s on 16 vCPUs (AMD EPYC).", "HSE06 band edges of a bulk crystal in our DFT code (8 atoms): 10 s on 16 vCPUs (Intel Xeon).", "r²SCAN+rVV10 relaxation of a slab in our DFT code, 3 runs (80 to 200 atoms): 104 to 1,395 s each on 16 vCPUs (Intel Xeon).", "r²SCAN+rVV10 single point of a slab in our DFT code (200 atoms): 243 s on 60 vCPUs (Intel Xeon).", "r²SCAN+rVV10 single point of a slab in our DFT code, 2 runs (80 to 120 atoms): 46 to 122 s each on 16 vCPUs (Intel Xeon)."]}